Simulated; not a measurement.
{"material": "I4₁/amd WB(112) on I4/mmm Sr₂TiO₄(001)", "family": "metals on semiconductors and insulators", "design": {"substrate": "Sr2TiO4", "film": "WB", "fit": 1}, "method": "One abrupt interface between two stoichiometric slabs in vacuum, at 0 K, with the film strained to the substrate. Each crystal was relaxed beforehand in r²SCAN+rVV10 in VASP. The learned potential PET-MAD ranked its faces and endings, and with D3 chose the arrangement, and but for a ferromagnet set the film's thinning and inner displacements and each slab's far face, which DFT holds as they are. r²SCAN+rVV10 in our DFT code (PAW, 480 eV, dipole correction) relaxed up to 6 Å on each side of the interface, and the same atoms of each slab alone, for up to three pairs of endings. The values are those of the pair with the highest work of separation less what its two cuts cost in the potential. Band edges are those of the unstrained bulk crystals in HSE06, plus any spin–orbit shift from r²SCAN in VASP, lined up by the atoms' potentials in each slab's middle, and followed to the interface along any field there.", "check_against_measurements": {"summary": "The barriers were compared with published measurements on 249 pairs, whatever face was measured and with a pair's two barriers related by its measured gap, and were 0.45 eV off for electrons and 0.53 for holes (root mean square), with the largest misses on wide gaps. Their differences between two substrates under one metal beat predicting none, though for electrons only narrowly without the gaps of over 5 eV, but those between two metals on one substrate didn't: they were 0.44 eV off against 0.38, though 70% of those measured at 0.2 eV or more had the right sign. The works were compared with those of 62 pairs, mostly from liquid drops on ceramics or glass and then raised by 28% (the median by which the solid metals' calculated surface energies exceed their liquids' measured surface tensions), and were 0.76 J/m² too high on average, most of all on nitrides, SiC and diamond, and their differences were worse than predicting none (1.04 against 0.54 J/m²). The dipole is unchecked. Where two metals' barriers were calculated to differ by 0.65 eV or more, the measured difference was typically a third of that, so a ranking of metals is the calculation's, and may not hold in real contacts. The 25 electron barriers that were calculated at 0.6 eV or less, with 1.5 eV or more for holes, were 0.5 eV too low on average. About a fifth of the library was added after this comparison: most of its magnets, ordered alloys and semimetals, every crystal of over 24 atoms, and those with Pr, Nd or a noble gas. Eleven electron barriers with those metals, seven of them Cr's, were then 0.77 eV off, or 0.43 without Cr on BN, which was 2.2 eV too low. Three more were stopped unfinished.", "properties": {"electron barrier": {"bar": "missed, with an error in a change of substrate of 0.63 eV, against a bar of 0.40 and 1.31 for predicting no change", "least_change_taken_as_resolved": "0.65 eV"}, "hole barrier": {"bar": "missed, with an error in a change of substrate of 0.80 eV, against a bar of 0.40 and 1.71 for predicting no change", "least_change_taken_as_resolved": "0.8 eV"}}, "failed": {"a barrier's change between two metals on one substrate": "an error of 0.44 eV, against a bar of 0.40 and 0.38 for predicting no change", "work of separation": "an error in a change of 1.04 J/m², against a bar of 0.45 and 0.54 for predicting no change"}}, "warnings": ["Nothing tests whether the two crystals would react, or whether this interface could be grown. Other faces, endings or oxygen contents can give very different values."], "caution": "Some of these results are doubtful; see the notes after them.", "substrate": {"formula": "Sr2TiO4", "space_group": "I4/mmm", "lattice_lengths_A": [3.881, 3.881, 12.579], "face": "(001)", "cells_in_the_ending": 1, "outer_planes_before_relaxing": "SrO, TiO₂ at 2.0 Å", "hse06_gap_eV": 3.53, "spin_orbit_coupling_included": true, "bare_ionisation_energy_eV": 4.85, "bare_electron_affinity_eV": 1.31}, "film": {"formula": "WB", "space_group": "I4_1/amd", "lattice_lengths_A": [3.123, 3.123, 16.836], "face": "(112)", "cells_in_the_ending": 1, "outer_planes_before_relaxing": "W₂B₂, W₂B₂ at 0.7 Å, W₂B₂ at 2.2 Å, W₂B₂ at 2.9 Å", "bare_work_function_eV": 4.83}, "fit": "2 cells of WB(112) on 5 of Sr₂TiO₄(001), with [1-10] along [2-10], in 75.3 Å² and 201 atoms; the film is strained by −0.3% and −1.8% in the plane and +0.6% along its normal", "values": {"electron_barrier_eV": 0.25, "hole_barrier_eV": 3.28, "work_of_separation_J_per_m2": 1.22, "shortest_distance_across_A": 1.89, "interface_dipole_eV": 3.26}, "standard_errors": {"electron_barrier_eV": 0.2, "hole_barrier_eV": 0.2}, "definitions": {"electron_barrier_eV": "The substrate's conduction edge less the Fermi level.", "hole_barrier_eV": "The Fermi level less the substrate's valence edge.", "work_of_separation_J_per_m2": "The energy to part the interface into two relaxed slabs, with the film still strained.", "shortest_distance_across_A": "The shortest distance between an atom of the substrate and one of the film.", "interface_dipole_eV": "How far joining raises the film's levels against the substrate's, from where a common vacuum level puts them.", "standard_errors": "Rough allowances for tied endings, a field in a slab or charge in r²SCAN's bands. They aren't statistical, and leave out the method's own error."}, "search": ["the learned potential PET-MAD, with D3's dispersion, relaxed 32 placings, and has a work of separation of 1.41 J/m² for this one", "Sr₂TiO₄ ends, before relaxing and in one cell of its face, in SrO, TiO₂ at 2.0 Å", "WB ends, before relaxing and in one cell of its face, in W₂B₂, W₂B₂ at 0.7 Å, W₂B₂ at 2.2 Å, W₂B₂ at 2.9 Å"], "other_endings": [], "bonding": "shortest distance across 1.89 Å (W–O, the film's atom first); contacts within 1.17 times their covalent radii and 0.7 Å of both atoms' shortest: W–O 2.7 per nm² at 1.89–1.91 Å, B–Sr 5.3 per nm² at 2.80–3.15 Å, W–Sr 6.6 per nm² at 3.36–3.79 Å", "structure": {"cell_A": [[3.881, 7.763, 0.0], [-7.763, 3.881, 0.0], [0.0, 0.0, 44.8]], "symbols": "O Sr Ti O O Sr O O Sr Ti O O Sr O O Sr Ti O O Sr O O Sr Ti O O Sr O O Sr Ti O O Sr O O Sr Ti O O Sr O O Sr Ti O O Sr O O Sr Ti O O Sr O O Sr Ti O O Sr O O Sr Ti O O Sr O O Sr Ti O O Sr O O Sr Ti O O Sr O O Sr Ti O O Sr O O Sr Ti O O Sr O O Sr Ti O O Sr O B B W W W W B B B B W W W W B B B B W W W W B B B B W W W W B B B B W W W W B B B B W W W W B B B B W W W W B B B B W W W W B B B B W W W W B B B B W W W W B B B B W W W W B B B B W W W W B B", "substrate_atoms": 105, "positions_from_the_learned_potential_A": [[-3.89, 3.88, 7.08], [-1.94, 5.83, 7.24], [-3.88, 3.89, 9.02], [-1.94, 3.88, 9.03], [-3.88, 5.82, 9.03], [-1.94, 5.82, 10.87], [-3.89, 3.88, 11.03], [-1.94, 5.82, 13.34], [-3.88, 3.88, 13.5], [-1.94, 5.82, 15.33], [-3.88, 5.82, 15.33], [-1.94, 3.88, 15.33], [-3.88, 3.88, 17.16], [-1.94, 5.82, 17.32], [-3.76, 3.86, 19.68], [-1.93, 5.97, 19.78], [-3.83, 3.88, 21.5], [-1.94, 3.88, 22.0], [-3.85, 5.79, 21.68], [-1.97, 5.95, 23.6], [0.05, 7.75, 23.53], [-3.89, 7.76, 7.08], [-1.94, 9.71, 7.24], [-3.88, 7.77, 9.02], [-1.94, 7.76, 9.03], [-3.88, 9.7, 9.03], [-1.94, 9.71, 10.87], [-3.89, 7.76, 11.03], [-1.94, 9.7, 13.34], [-3.88, 7.76, 13.5], [-1.94, 9.7, 15.33], [-3.88, 9.7, 15.33], [-1.94, 7.76, 15.33], [-3.88, 7.76, 17.16], [-1.94, 9.7, 17.32], [-3.92, 7.69, 19.62], [-1.97, 9.66, 19.8], [-3.89, 7.77, 21.66], [-1.94, 7.78, 21.63], [-3.87, 9.7, 21.51], [-2.03, 9.73, 23.57], [-3.92, 4.38, 24.32], [3.87, 7.76, 7.08], [-5.82, 5.83, 7.24], [-7.76, 3.89, 9.02], [-5.83, 3.88, 9.03], [-0.0, 1.94, 9.03], [-5.82, 5.82, 10.87], [3.88, 7.76, 11.03], [-5.82, 5.82, 13.34], [-7.76, 3.88, 13.5], [-5.82, 5.82, 15.33], [0.0, 1.94, 15.33], [-5.82, 3.88, 15.33], [-7.76, 3.88, 17.16], [-5.82, 5.82, 17.32], [-7.68, 3.96, 19.63], [-5.82, 5.81, 19.81], [-3.88, 11.63, 21.68], [-5.73, 3.89, 21.73], [-0.02, 1.98, 21.73], [-5.81, 5.82, 23.58], [-3.93, 7.83, 23.49], [-0.01, 3.88, 7.08], [1.95, 5.83, 7.24], [0.0, 3.89, 9.02], [1.94, 3.88, 9.03], [-0.0, 5.82, 9.03], [1.94, 5.82, 10.87], [-0.0, 3.88, 11.03], [1.94, 5.82, 13.34], [0.0, 3.88, 13.5], [1.94, 5.82, 15.33], [0.0, 5.82, 15.33], [-5.82, 7.76, 15.33], [0.0, 3.88, 17.16], [1.94, 5.82, 17.32], [-0.16, 3.87, 19.67], [1.98, 5.86, 19.8], [-0.05, 3.87, 21.48], [1.86, 3.87, 21.64], [-0.03, 5.77, 21.72], [1.94, 5.76, 23.55], [-3.91, 11.54, 23.5], [-0.01, 7.76, 7.08], [-1.94, 1.95, 7.24], [0.0, 7.77, 9.02], [1.94, 7.76, 9.03], [-0.0, 9.7, 9.03], [-1.94, 1.94, 10.87], [-0.0, 7.76, 11.03], [-1.94, 1.94, 13.34], [0.0, 7.76, 13.5], [-1.94, 1.94, 15.33], [-3.88, 1.94, 15.33], [1.94, 7.76, 15.33], [0.0, 7.76, 17.16], [-1.94, 1.94, 17.32], [-0.01, 7.78, 19.63], [-1.95, 1.8, 19.78], [0.0, 7.77, 21.73], [1.95, 7.74, 21.57], [-3.85, 2.0, 21.78], [-1.87, 1.78, 23.64], [0.27, 3.7, 24.3], [1.79, 5.29, 37.72], [-2.59, 6.22, 37.72], [-1.09, 7.91, 37.4], [3.28, 6.96, 37.39], [-3.89, 8.13, 37.09], [-0.52, 5.17, 37.09], [1.0, 6.81, 37.49], [-2.35, 9.82, 37.5], [2.21, 7.5, 35.56], [-2.17, 8.45, 35.56], [-4.47, 2.31, 35.37], [1.85, 5.26, 35.37], [-3.43, 10.31, 34.99], [-0.04, 7.38, 34.99], [-0.4, 5.14, 34.83], [-3.79, 8.06, 34.83], [0.75, 5.79, 33.45], [-3.62, 6.76, 33.45], [-2.04, 8.39, 33.28], [2.33, 7.43, 33.28], [-4.88, 8.6, 32.83], [-1.48, 5.69, 32.83], [0.1, 7.32, 32.65], [-3.3, 10.23, 32.65], [1.22, 7.98, 31.31], [-3.14, 8.95, 31.31], [-5.44, 2.82, 31.13], [0.87, 5.73, 31.14], [3.36, 6.92, 30.69], [-1.01, 7.87, 30.7], [-1.36, 5.62, 30.52], [-4.76, 8.54, 30.52], [-0.22, 6.27, 29.16], [-4.61, 7.24, 29.13], [-3.02, 8.88, 29.01], [1.36, 7.92, 29.01], [1.9, 5.2, 28.6], [-2.48, 6.15, 28.59], [-0.88, 7.8, 28.44], [-4.26, 10.73, 28.42], [0.34, 8.44, 26.49], [-4.04, 9.38, 26.49], [-6.41, 3.27, 26.92], [-0.09, 6.24, 26.93], [2.42, 7.4, 26.61], [-1.97, 8.33, 26.63], [-2.4, 6.17, 26.32], [2.02, 5.23, 26.3], [-0.15, 1.41, 37.72], [-4.54, 2.34, 37.72], [-3.04, 4.03, 37.4], [1.34, 3.08, 37.39], [-5.83, 4.25, 37.09], [-2.46, 1.29, 37.09], [-0.95, 2.93, 37.49], [-4.29, 5.94, 37.5], [0.26, 3.62, 35.56], [-4.11, 4.56, 35.56], [-2.53, 6.19, 35.37], [-0.09, 1.37, 35.37], [-5.37, 6.43, 34.99], [-1.98, 3.5, 34.99], [-2.34, 1.26, 34.83], [-5.73, 4.18, 34.83], [-1.19, 1.91, 33.45], [-5.56, 2.87, 33.45], [-3.99, 4.51, 33.28], [0.39, 3.55, 33.28], [-6.82, 4.72, 32.83], [-3.42, 1.81, 32.83], [-1.84, 3.44, 32.65], [-5.24, 6.35, 32.65], [-0.72, 4.1, 31.31], [-5.08, 5.07, 31.31], [-3.51, 6.7, 31.14], [-1.07, 1.86, 31.14], [1.43, 3.03, 30.68], [-2.95, 3.99, 30.69], [-3.3, 1.75, 30.52], [-6.69, 4.67, 30.51], [-2.17, 2.41, 29.15], [-6.53, 3.36, 29.15], [-4.97, 5.0, 28.97], [-0.6, 4.04, 28.98], [-0.02, 1.37, 28.58], [-4.41, 2.31, 28.59], [-2.84, 3.95, 28.33], [-6.24, 6.85, 28.31], [-1.68, 4.6, 26.79], [-6.06, 5.53, 26.68], [-4.49, 7.19, 26.88], [-2.06, 2.33, 26.93], [0.42, 3.58, 26.17], [-3.92, 4.42, 26.19], [-4.34, 2.17, 26.25], [0.02, 1.29, 26.27]], "relaxed_positions_A": [[-3.89, 3.88, 7.08], [-1.94, 5.83, 7.24], [-3.88, 3.89, 9.02], [-1.94, 3.88, 9.03], [-3.88, 5.82, 9.03], [-1.94, 5.82, 10.87], [-3.89, 3.88, 11.03], [-1.94, 5.82, 13.34], [-3.88, 3.88, 13.5], [-1.94, 5.82, 15.33], [-3.88, 5.82, 15.33], [-1.94, 3.88, 15.33], [-3.88, 3.88, 17.16], [-1.94, 5.82, 17.32], [-3.76, 3.86, 19.65], [-1.93, 5.98, 19.79], [-3.83, 3.9, 21.47], [-1.93, 3.89, 21.94], [-3.85, 5.8, 21.66], [-1.98, 5.94, 23.61], [0.04, 7.74, 23.52], [-3.89, 7.76, 7.08], [-1.94, 9.71, 7.24], [-3.88, 7.77, 9.02], [-1.94, 7.76, 9.03], [-3.88, 9.7, 9.03], [-1.94, 9.71, 10.87], [-3.89, 7.76, 11.03], [-1.94, 9.7, 13.34], [-3.88, 7.76, 13.5], [-1.94, 9.7, 15.33], [-3.88, 9.7, 15.33], [-1.94, 7.76, 15.33], [-3.88, 7.76, 17.16], [-1.94, 9.7, 17.32], [-3.92, 7.7, 19.59], [-1.97, 9.67, 19.8], [-3.88, 7.79, 21.67], [-1.94, 7.8, 21.6], [-3.87, 9.72, 21.51], [-2.0, 9.75, 23.57], [-3.97, 4.35, 24.31], [3.87, 7.76, 7.08], [-5.82, 5.83, 7.24], [-7.76, 3.89, 9.02], [-5.83, 3.88, 9.03], [-0.0, 1.94, 9.03], [-5.82, 5.82, 10.87], [3.88, 7.76, 11.03], [-5.82, 5.82, 13.34], [-7.76, 3.88, 13.5], [-5.82, 5.82, 15.33], [0.0, 1.94, 15.33], [-5.82, 3.88, 15.33], [-7.76, 3.88, 17.16], [-5.82, 5.82, 17.32], [-7.69, 3.97, 19.6], [-5.82, 5.83, 19.81], [-3.88, 11.64, 21.67], [-5.73, 3.9, 21.68], [-0.02, 1.99, 21.7], [-5.82, 5.85, 23.58], [-3.9, 7.84, 23.48], [-0.01, 3.88, 7.08], [1.95, 5.83, 7.24], [0.0, 3.89, 9.02], [1.94, 3.88, 9.03], [-0.0, 5.82, 9.03], [1.94, 5.82, 10.87], [-0.0, 3.88, 11.03], [1.94, 5.82, 13.34], [0.0, 3.88, 13.5], [1.94, 5.82, 15.33], [0.0, 5.82, 15.33], [-5.82, 7.76, 15.33], [0.0, 3.88, 17.16], [1.94, 5.82, 17.32], [-0.13, 3.88, 19.64], [1.98, 5.88, 19.81], [-0.04, 3.89, 21.45], [1.86, 3.89, 21.64], [-0.02, 5.78, 21.69], [1.94, 5.77, 23.57], [-3.88, 11.58, 23.49], [-0.01, 7.76, 7.08], [-1.94, 1.95, 7.24], [0.0, 7.77, 9.02], [1.94, 7.76, 9.03], [-0.0, 9.7, 9.03], [-1.94, 1.94, 10.87], [-0.0, 7.76, 11.03], [-1.94, 1.94, 13.34], [0.0, 7.76, 13.5], [-1.94, 1.94, 15.33], [-3.88, 1.94, 15.33], [1.94, 7.76, 15.33], [0.0, 7.76, 17.16], [-1.94, 1.94, 17.32], [-0.0, 7.79, 19.61], [-1.95, 1.81, 19.79], [0.01, 7.78, 21.73], [1.95, 7.76, 21.57], [-3.85, 2.01, 21.76], [-1.85, 1.85, 23.63], [0.2, 3.71, 24.32], [1.79, 5.25, 37.79], [-2.6, 6.18, 37.79], [-1.1, 7.87, 37.46], [3.28, 6.92, 37.46], [-3.89, 8.1, 37.15], [-0.52, 5.13, 37.15], [0.99, 6.77, 37.56], [-2.35, 9.79, 37.56], [2.2, 7.46, 35.62], [-2.18, 8.41, 35.62], [-4.48, 2.27, 35.44], [1.85, 5.22, 35.44], [-3.43, 10.27, 35.06], [-0.04, 7.34, 35.06], [-0.4, 5.1, 34.9], [-3.79, 8.02, 34.9], [0.75, 5.76, 33.51], [-3.63, 6.72, 33.51], [-2.05, 8.35, 33.34], [2.33, 7.39, 33.34], [-4.88, 8.56, 32.9], [-1.48, 5.65, 32.9], [0.09, 7.29, 32.72], [-3.3, 10.2, 32.72], [1.22, 7.94, 31.38], [-3.15, 8.91, 31.38], [-5.44, 2.78, 31.21], [0.87, 5.69, 31.21], [3.36, 6.88, 30.74], [-1.01, 7.83, 30.74], [-1.35, 5.58, 30.57], [-4.77, 8.5, 30.57], [-0.22, 6.24, 29.22], [-4.61, 7.19, 29.17], [-3.03, 8.84, 29.04], [1.35, 7.88, 29.04], [1.9, 5.18, 28.64], [-2.47, 6.1, 28.65], [-0.89, 7.78, 28.49], [-4.27, 10.69, 28.47], [0.32, 8.41, 26.39], [-4.08, 9.36, 26.55], [-6.44, 3.25, 26.97], [-0.12, 6.25, 26.97], [2.38, 7.36, 26.66], [-1.96, 8.32, 26.67], [-2.44, 6.14, 26.37], [1.98, 5.17, 26.35], [-0.15, 1.37, 37.79], [-4.54, 2.3, 37.79], [-3.04, 3.99, 37.46], [1.34, 3.04, 37.46], [-5.83, 4.22, 37.15], [-2.46, 1.25, 37.15], [-0.95, 2.89, 37.56], [-4.29, 5.91, 37.56], [0.26, 3.58, 35.62], [-4.12, 4.53, 35.62], [-2.54, 6.15, 35.44], [-0.09, 1.34, 35.44], [-5.37, 6.39, 35.06], [-1.98, 3.46, 35.06], [-2.34, 1.22, 34.9], [-5.73, 4.14, 34.9], [-1.2, 1.87, 33.51], [-5.57, 2.84, 33.51], [-3.99, 4.47, 33.34], [0.39, 3.51, 33.34], [-6.82, 4.68, 32.9], [-3.42, 1.77, 32.9], [-1.85, 3.4, 32.72], [-5.24, 6.32, 32.72], [-0.72, 4.06, 31.38], [-5.09, 5.03, 31.38], [-3.51, 6.66, 31.2], [-1.07, 1.82, 31.19], [1.43, 2.99, 30.73], [-2.94, 3.95, 30.73], [-3.3, 1.72, 30.57], [-6.68, 4.62, 30.56], [-2.17, 2.37, 29.18], [-6.53, 3.32, 29.2], [-4.97, 4.96, 29.0], [-0.59, 4.01, 29.0], [-0.01, 1.33, 28.63], [-4.41, 2.26, 28.65], [-2.86, 3.91, 28.37], [-6.25, 6.83, 28.37], [-1.72, 4.56, 26.82], [-6.08, 5.51, 26.65], [-4.5, 7.16, 26.92], [-2.08, 2.28, 26.96], [0.38, 3.53, 26.22], [-3.94, 4.42, 26.2], [-4.36, 2.18, 26.32], [-0.01, 1.28, 26.31]], "largest_force_eV_per_A": 0.029}, "notes_on_the_results": {"known_limit": "The crystals have begun to react or mix, which the values include, where atoms have lost at least half of their shortest bonds to their own crystal and are bonded to the other: 2 O of Sr₂TiO₄ (from Ti to W). Against measurements of liquid metals on crystals with a gap, this method's works of separation did worse than predicting no change. They are those of ideal, clean faces, and can be many times the measured ones, above all on diamond, SiC and nitrides. Our DFT code often warns that a k-mesh, which is shifted off Γ, lacks the crystal's symmetry. For 107 bulk crystals with that warning, the HSE06 gaps were within 0.1 eV of VASP's. Its effect on the slabs is untested.", "warnings": ["The Fermi level has reached r²SCAN's own conduction band, whose carriers hold it back, so the barriers are less sure. The edges are read just behind the relaxed atoms."]}, "run_times": ["structure search with the learned potential PET-MAD and D3 (201 atoms): 242 s on 16 vCPUs (AMD EPYC).", "r²SCAN+rVV10 potentials and edges of a bulk crystal in our DFT code (7 atoms): 4 s on 16 vCPUs (AMD EPYC).", "HSE06 band edges of a bulk crystal in our DFT code (7 atoms): 5 s on 16 vCPUs (AMD EPYC).", "r²SCAN+rVV10 relaxation of a slab in our DFT code, 3 runs (96 to 201 atoms): 54 to 709 s each on 16 vCPUs (AMD EPYC).", "r²SCAN+rVV10 single point of a slab in our DFT code (201 atoms): 263 s on 60 vCPUs (AMD EPYC).", "r²SCAN+rVV10 single point of a slab in our DFT code, 2 runs (96 to 105 atoms): 68 to 100 s each on 16 vCPUs (AMD EPYC)."]}